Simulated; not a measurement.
{"series": "Adsorption of BuSH on H-ended (100) faces", "what_changes": "the semiconductor", "about": "These values are gathered from the members' own records, and the series may have further members that aren't given here. A pair of members is compared in the methods that have both. The methods disagree on it if two put it in opposite orders, each by more than any stated margin, and it's otherwise too close to tell if one is within that margin. Signs are counted likewise. A percentage is null where the mean size is within the margin. Agreement between methods doesn't show that they're right.", "quantities": [{"quantity": "adsorption energy, in eV", "methods_and_checks": ["Plane-wave PAW DFT, with one adsorbate in a periodic slab's cell. A learned potential proposed the poses, r²SCAN+rVV10 relaxed the best, and the other functionals took its lowest structure, which they relaxed again on metals and left as it was elsewhere, so another form may be lower in them. Each value is for the lowest structure found in which the adsorbate stays whole, counted from the clean slab and the free adsorbate, and is negative for binding. A member that reacted in every start, or in effect in its lowest structure, is missing. Reactions weren't searched for and no barrier was calculated, so a member with no remark on a lower product may be only metastable too. Members can also differ in their cell, as each one's coverage shows, and unlike surfaces in their slab's thickness and in how fully they're ended."], "members": [{"member": "diamond(100)-(2×1), with one H on each dimer atom", "note": "1.0 per nm²; no bond to the surface; its class is unchecked against measurements", "r²SCAN+rVV10": -0.47, "rev-vdW-DF2": -0.42, "RPBE-D3": -0.46, "HSE06-D3": -0.49, "ωB97M-V": -0.56}, {"member": "Si(100)-(2×1), with one H on each dimer atom", "note": "0.8 per nm²; no bond to the surface; its class is unchecked against measurements", "r²SCAN+rVV10": -0.36, "rev-vdW-DF2": -0.38, "RPBE-D3": -0.37, "HSE06-D3": -0.49, "ωB97M-V": -0.47}, {"member": "Si₀.₅Ge₀.₅(100)-(2×1), with one H on each dimer atom", "note": "0.8 per nm²; no bond to the surface; its class is unchecked against measurements", "r²SCAN+rVV10": -0.4, "rev-vdW-DF2": -0.38, "RPBE-D3": -0.4, "HSE06-D3": -0.5, "ωB97M-V": -0.49}], "agreement": {"margin": 0.05, "all methods": {"on_each_member's_sign": {"agree": 3, "disagree": 0}, "on_each_pair's_order": {"agree": 0, "disagree": 0, "too_close_to_tell": 3}}, "rev-vdW-DF2 against r²SCAN+rVV10": {"on_each_member's_sign": {"agree": 3, "disagree": 0}, "on_each_pair's_order": {"agree": 0, "disagree": 0, "too_close_to_tell": 3}, "mean_difference": 0.0167, "mean_absolute_difference_as_percent_of_the_mean_size": 7.3, "mean_absolute_difference_in_changes_between_members_as_percent_of_their_mean_size": 63.6}, "RPBE-D3 against r²SCAN+rVV10": {"on_each_member's_sign": {"agree": 3, "disagree": 0}, "on_each_pair's_order": {"agree": 2, "disagree": 0, "too_close_to_tell": 1}, "mean_difference": 0.0, "mean_absolute_difference_as_percent_of_the_mean_size": 1.6, "mean_absolute_difference_in_changes_between_members_as_percent_of_their_mean_size": 18.2}, "HSE06-D3 against r²SCAN+rVV10": {"on_each_member's_sign": {"agree": 3, "disagree": 0}, "on_each_pair's_order": {"agree": 0, "disagree": 0, "too_close_to_tell": 3}, "mean_difference": -0.0833, "mean_absolute_difference_as_percent_of_the_mean_size": 20.3, "mean_absolute_difference_in_changes_between_members_as_percent_of_their_mean_size": 100.0}, "ωB97M-V against r²SCAN+rVV10": {"on_each_member's_sign": {"agree": 3, "disagree": 0}, "on_each_pair's_order": {"agree": 2, "disagree": 0, "too_close_to_tell": 1}, "mean_difference": -0.0967, "mean_absolute_difference_as_percent_of_the_mean_size": 23.6, "mean_absolute_difference_in_changes_between_members_as_percent_of_their_mean_size": 18.2}}}]}